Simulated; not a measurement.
{"material": "Pnma NdBO₃(100) on R-3c CaCO₃(10-14)", "family": "junctions of semiconductors and insulators", "design": {"substrate": "CaCO3", "film": "NdBO3", "fit": 1}, "method": "One abrupt interface between two stoichiometric slabs in vacuum, at 0 K, with the film strained to the substrate. Indices are on the axes of each space group's standard setting. Each crystal was relaxed beforehand in r²SCAN+rVV10 in VASP. The learned potential PET-MAD ranked its faces and endings, and with D3 chose the arrangement, and but for magnetic metals and some other magnets set the film's thinning and inner displacements and each slab's far face, which DFT holds as they are. r²SCAN+rVV10 in our DFT code (PAW, 480 eV, dipole correction) relaxed up to 6 Å on each side of the interface, and the same atoms of each slab alone, for up to three pairs of endings. The values are those of the pair with the highest work of separation less the cost of its two cuts, which is the potential's less what the bare slabs gain in DFT. Band edges are those of the unstrained bulk crystals in HSE06, plus any spin–orbit shift from r²SCAN in VASP, lined up by the atoms' potentials in each slab's middle, and followed to the interface along any field there.", "check_against_measurements": {"summary": "The valence offsets were compared with published measurements on 103 pairs, whatever face was measured, and the conduction offsets on 40, many of them derived from measured gaps. They were 0.91 and 0.93 eV off (root mean square). Half of the valence offsets were within 0.38 eV, but 19 missed by over 1 eV, and the worst by 3.9 eV. Sorted afterwards, those with a face that is said to be made neutral by a partly filled plane, or with a warning of a field, did no better than predicting no change, and those with a gap of over 6 eV were about 1.2 eV off. The work and the dipole are unchecked. About a fifth of the library was added after this comparison: most of its magnets, ordered alloys and semimetals, every crystal of over 24 atoms, and those with Pr, Nd or a noble gas.", "properties": {"valence offset": {"bar": "missed, with a mean error in a change of 0.92 eV, against a bar of 0.35 and 1.76 for predicting no change", "least_change_taken_as_resolved": "0.95 eV"}, "conduction offset": {"bar": "missed, with a mean error in a change of 0.70 eV, against a bar of 0.35 and 1.42 for predicting no change", "least_change_taken_as_resolved": "0.95 eV"}}}, "known_limit": "Our DFT code often warns that a k-mesh, which is shifted off Γ, lacks the crystal's symmetry. For 107 bulk crystals with that warning, the HSE06 gaps were within 0.1 eV of VASP's. Its effect on the slabs is untested.", "warnings": ["The 4f electrons of Nd are held in the core, as for a trivalent atom, by pslibrary's PAW files with an added f projector that was set by agreement with VASP.", "In real NdBO₃, 4f levels can lie inside this gap, which may then be narrower by half an eV or more, and neither code has them.", "Nothing tests how far the two crystals would react in time, or whether this interface could be grown. Other faces, endings or oxygen contents can give very different values."], "substrate": {"formula": "CaCO3", "space_group": "R-3c", "lattice_lengths_A": [5.006, 5.006, 16.782], "face": "(10-14)", "cells_in_the_ending": 1, "outer_planes_before_relaxing": "O₂, Ca₂C₂O₂ at 0.8 Å, O₂ at 1.6 Å", "on_the_relaxed_bare_face": "each element's outermost atom lies at a depth of 0.0 Å for O, 0.7 Å for C and 0.8 Å for Ca", "hse06_gap_eV": 7.13, "r2scan_rvv10_gap_without_spin_orbit_coupling_eV": 5.76, "spin_orbit_coupling_included": false, "bare_ionisation_energy_eV": 7.49, "bare_electron_affinity_eV": 0.36}, "film": {"formula": "NdBO3", "space_group": "Pnma", "lattice_lengths_A": [5.695, 5.04, 8.076], "face": "(100)", "cells_in_the_ending": 1, "outer_planes_before_relaxing": "BO₃, Nd₂ at 0.9 Å, BO₃ at 1.9 Å, BO₃ at 2.9 Å", "on_the_relaxed_bare_face": "each element's outermost atom lies at a depth of 0.0 Å for B, 0.0 Å for O and 0.9 Å for Nd", "note": "The lattice lengths are the unstrained crystal's, and the bare levels the strained film's.", "hse06_gap_eV": 6.42, "r2scan_rvv10_gap_without_spin_orbit_coupling_eV": 5.26, "spin_orbit_coupling_included": true, "bare_ionisation_energy_eV": 7.25, "bare_electron_affinity_eV": 0.82}, "fit": "1 cell of NdBO₃(100) on 1 of CaCO₃(10-14), with [010] along [1-210], in 40.3 Å² and 130 atoms; the film is strained by −0.4% and −0.7% in the plane and +0.6% along its normal", "values": {"valence_offset_eV": 0.41, "conduction_offset_eV": -0.3, "work_of_separation_J_per_m2": 1.3, "shortest_distance_across_A": 2.29, "interface_dipole_eV": 0.17, "alignment": "straddling (type I), with the lower conduction edge in NdBO₃ and the higher valence edge in NdBO₃"}, "standard_errors": {}, "definitions": {"valence_offset_eV": "The film's valence edge less the substrate's.", "conduction_offset_eV": "The film's conduction edge less the substrate's.", "work_of_separation_J_per_m2": "The energy to part the interface into two relaxed slabs, with the film still strained.", "shortest_distance_across_A": "The shortest distance between an atom of the substrate and one of the film.", "interface_dipole_eV": "How far joining raises the film's levels against the substrate's, from where a common vacuum level puts them."}, "search": ["the learned potential PET-MAD, with D3's dispersion, relaxed 32 placings, and has a work of separation of 1.15 J/m² for this one", "CaCO₃ ends, before relaxing and in one cell of its face, in O₂, Ca₂C₂O₂ at 0.8 Å, O₂ at 1.6 Å", "NdBO₃ ends, before relaxing and in one cell of its face, in BO₃, Nd₂ at 0.9 Å, BO₃ at 1.9 Å, BO₃ at 2.9 Å", "the potential has no spin, and was given La in place of Nd"], "other_endings": [], "bonding": "shortest distance across 2.29 Å (O–Ca, the film's atom first); contacts within 1.17 times their covalent radii and 0.7 Å of both atoms' shortest: O–Ca 5.0 per nm² at 2.29–2.35 Å, Nd–O 5.0 per nm² at 2.43–2.54 Å", "structure": {"cell_A": [[5.006, 0.0, 0.0], [0.0, 8.044, 0.0], [0.0, 0.0, 51.2]], "symbols": "O O Ca Ca C C O O O O O O Ca Ca C C O O O O O O Ca Ca C C O O O O O O Ca Ca C C O O O O O O Ca Ca C C O O O O O O Ca Ca C C O O O O B O O O Nd Nd O O O B B O O O Nd Nd O O O B B O O O Nd Nd O O O B B O O O Nd Nd O O O B B O O O Nd Nd O O O B B O O O Nd Nd O O O B B O O O Nd Nd O O O B", "substrate_atoms": 60, "positions_from_the_learned_potential_A": [[4.18, 1.81, 6.81], [0.81, 5.83, 6.81], [2.48, 4.45, 7.56], [2.52, 0.43, 7.56], [0.02, 6.56, 7.48], [4.97, 2.53, 7.48], [3.74, 6.44, 7.39], [1.25, 2.42, 7.39], [0.5, 7.47, 8.28], [4.49, 3.44, 8.29], [1.89, 4.85, 9.76], [3.11, 0.83, 9.76], [0.0, 7.7, 10.53], [5.0, 3.68, 10.53], [2.49, 1.65, 10.54], [2.51, 5.67, 10.54], [1.21, 1.68, 10.54], [3.79, 5.7, 10.55], [3.16, 2.43, 11.31], [1.84, 6.45, 11.31], [4.36, 7.95, 12.78], [0.65, 3.93, 12.78], [2.5, 2.72, 13.56], [2.5, 6.74, 13.56], [0.0, 4.73, 13.56], [0.0, 0.71, 13.56], [3.72, 4.73, 13.56], [1.29, 0.71, 13.56], [0.65, 5.53, 14.34], [4.36, 1.51, 14.34], [1.86, 3.02, 15.8], [3.15, 7.04, 15.8], [0.0, 5.84, 16.57], [0.0, 1.81, 16.57], [2.5, 7.85, 16.57], [2.5, 3.82, 16.57], [1.21, 7.85, 16.57], [3.79, 3.82, 16.57], [3.15, 0.61, 17.35], [1.86, 4.63, 17.35], [4.37, 6.15, 18.84], [0.63, 2.05, 18.81], [2.53, 0.87, 19.6], [2.52, 4.91, 19.57], [0.04, 2.86, 19.62], [0.03, 6.93, 19.62], [3.76, 2.88, 19.72], [1.31, 6.93, 19.58], [0.73, 3.65, 20.35], [4.41, 7.72, 20.42], [1.85, 1.18, 21.82], [3.19, 5.22, 21.8], [4.87, 3.88, 22.51], [0.04, 7.9, 22.7], [2.43, 6.0, 22.48], [2.35, 1.82, 22.81], [1.16, 5.85, 22.38], [3.62, 1.88, 23.02], [2.92, 6.94, 23.21], [1.52, 2.4, 23.62], [3.16, 1.61, 44.39], [1.98, 0.89, 44.28], [4.32, 0.88, 44.26], [3.16, 2.97, 44.35], [3.15, 7.02, 43.37], [0.65, 2.75, 43.51], [0.65, 7.02, 42.52], [1.83, 4.97, 42.55], [4.47, 4.98, 42.55], [0.65, 5.65, 42.49], [3.15, 1.47, 41.49], [1.97, 2.15, 41.46], [4.34, 2.15, 41.46], [3.15, 0.1, 41.35], [3.15, 4.24, 40.58], [0.65, 0.24, 40.42], [0.65, 4.12, 39.63], [1.83, 6.18, 39.53], [4.48, 6.18, 39.53], [0.65, 5.48, 39.52], [3.15, 1.67, 38.48], [1.97, 0.99, 38.46], [4.34, 0.99, 38.46], [3.15, 3.02, 38.37], [3.15, 6.93, 37.57], [0.65, 2.91, 37.48], [0.65, 7.04, 36.68], [1.84, 5.02, 36.59], [4.47, 5.01, 36.59], [0.65, 5.69, 36.57], [3.15, 1.48, 35.62], [1.97, 2.16, 35.59], [4.34, 2.16, 35.6], [3.15, 0.13, 35.51], [3.15, 4.26, 34.7], [0.65, 0.24, 34.62], [0.65, 4.16, 33.81], [1.84, 6.18, 33.73], [4.47, 6.18, 33.73], [0.65, 5.5, 33.7], [3.15, 1.67, 32.75], [1.97, 0.99, 32.73], [4.34, 0.99, 32.73], [3.15, 3.02, 32.64], [3.15, 6.93, 31.84], [0.65, 2.91, 31.76], [0.65, 7.04, 30.95], [1.84, 5.02, 30.86], [4.47, 5.01, 30.86], [0.65, 5.69, 30.84], [3.15, 1.46, 29.81], [1.97, 2.14, 29.78], [4.32, 2.16, 29.81], [3.17, 0.09, 29.69], [3.14, 4.27, 28.88], [0.64, 0.22, 28.77], [0.67, 4.12, 28.01], [1.8, 6.21, 27.97], [4.46, 6.13, 27.71], [0.65, 5.48, 27.83], [3.16, 1.65, 26.84], [1.98, 0.94, 26.76], [4.34, 0.97, 26.83], [3.15, 3.01, 26.78], [3.05, 6.88, 25.81], [0.67, 2.95, 25.91], [0.37, 7.02, 24.87], [1.68, 5.07, 25.35], [4.49, 4.78, 24.62], [0.52, 5.65, 24.88]], "relaxed_positions_A": [[4.18, 1.81, 6.81], [0.81, 5.83, 6.81], [2.48, 4.45, 7.56], [2.52, 0.43, 7.56], [0.02, 6.56, 7.48], [4.97, 2.53, 7.48], [3.74, 6.44, 7.39], [1.25, 2.42, 7.39], [0.5, 7.47, 8.28], [4.49, 3.44, 8.29], [1.89, 4.85, 9.76], [3.11, 0.83, 9.76], [0.0, 7.7, 10.53], [5.0, 3.68, 10.53], [2.49, 1.65, 10.54], [2.51, 5.67, 10.54], [1.21, 1.68, 10.54], [3.79, 5.7, 10.55], [3.16, 2.43, 11.31], [1.84, 6.45, 11.31], [4.36, 7.95, 12.78], [0.65, 3.93, 12.78], [2.5, 2.72, 13.56], [2.5, 6.74, 13.56], [0.0, 4.73, 13.56], [0.0, 0.71, 13.56], [3.72, 4.73, 13.56], [1.29, 0.71, 13.56], [0.65, 5.53, 14.34], [4.36, 1.51, 14.34], [1.86, 3.02, 15.8], [3.15, 7.04, 15.8], [0.0, 5.84, 16.57], [0.0, 1.81, 16.57], [2.5, 7.85, 16.57], [2.5, 3.82, 16.57], [1.21, 7.85, 16.57], [3.79, 3.82, 16.57], [3.15, 0.61, 17.35], [1.86, 4.63, 17.35], [4.36, 6.15, 18.83], [0.6, 2.06, 18.8], [2.52, 0.89, 19.59], [2.51, 4.94, 19.59], [0.03, 2.87, 19.61], [0.01, 6.95, 19.6], [3.75, 2.9, 19.72], [1.3, 6.95, 19.56], [0.74, 3.64, 20.36], [4.39, 7.73, 20.4], [1.81, 1.17, 21.78], [3.21, 5.26, 21.81], [4.84, 3.87, 22.5], [0.02, 7.91, 22.71], [2.42, 6.03, 22.47], [2.3, 1.79, 22.79], [1.15, 5.87, 22.34], [3.56, 1.88, 22.99], [2.89, 6.97, 23.21], [1.45, 2.32, 23.62], [3.18, 1.62, 44.1], [2.01, 0.89, 44.0], [4.34, 0.88, 43.97], [3.18, 2.98, 44.06], [3.17, 7.02, 43.08], [0.67, 2.75, 43.22], [0.67, 7.03, 42.23], [1.85, 4.98, 42.26], [4.49, 4.98, 42.26], [0.67, 5.65, 42.2], [3.17, 1.47, 41.2], [1.99, 2.15, 41.17], [4.36, 2.15, 41.17], [3.17, 0.1, 41.06], [3.18, 4.25, 40.29], [0.67, 0.24, 40.13], [0.67, 4.12, 39.34], [1.85, 6.18, 39.24], [4.5, 6.18, 39.25], [0.67, 5.48, 39.23], [3.17, 1.68, 38.19], [1.99, 1.0, 38.17], [4.36, 1.0, 38.17], [3.17, 3.02, 38.08], [3.17, 6.94, 37.28], [0.67, 2.92, 37.2], [0.67, 7.05, 36.39], [1.86, 5.02, 36.3], [4.49, 5.02, 36.3], [0.67, 5.7, 36.28], [3.17, 1.49, 35.33], [1.99, 2.17, 35.3], [4.36, 2.16, 35.31], [3.17, 0.14, 35.22], [3.18, 4.27, 34.41], [0.67, 0.25, 34.33], [0.67, 4.16, 33.52], [1.86, 6.19, 33.44], [4.49, 6.19, 33.44], [0.67, 5.51, 33.42], [3.17, 1.68, 32.46], [1.99, 1.0, 32.44], [4.36, 1.0, 32.44], [3.17, 3.02, 32.36], [3.17, 6.94, 31.55], [0.67, 2.92, 31.47], [0.67, 7.05, 30.66], [1.86, 5.02, 30.57], [4.49, 5.02, 30.57], [0.67, 5.7, 30.55], [3.18, 1.47, 29.58], [1.98, 2.14, 29.55], [4.34, 2.18, 29.58], [3.2, 0.11, 29.47], [3.17, 4.27, 28.7], [0.67, 0.23, 28.58], [0.69, 4.14, 27.88], [1.81, 6.23, 27.81], [4.46, 6.13, 27.6], [0.66, 5.5, 27.7], [3.21, 1.63, 26.68], [2.04, 0.91, 26.59], [4.41, 0.99, 26.68], [3.15, 3.0, 26.66], [3.08, 6.85, 25.75], [0.75, 2.95, 25.86], [0.35, 6.98, 24.84], [1.74, 5.06, 25.23], [4.53, 4.72, 24.61], [0.55, 5.61, 24.83]], "largest_force_eV_per_A": 0.056}, "run_times": ["structure search with the learned potential PET-MAD and D3 (130 atoms): 584 s on 16 vCPUs (AMD EPYC).", "r²SCAN+rVV10 potentials and edges of a bulk crystal in our DFT code, 2 runs (10 to 20 atoms): 11 to 12 s each on 16 vCPUs (Intel Xeon).", "HSE06 band edges of a bulk crystal in our DFT code (10 atoms): 6 s on 16 vCPUs (AMD EPYC).", "HSE06 band edges of a bulk crystal in our DFT code (20 atoms): 146 s on 16 vCPUs (AMD EPYC).", "r²SCAN+rVV10 relaxation of a slab in our DFT code, 3 runs (60 to 130 atoms): 40 to 345 s each on 16 vCPUs (AMD EPYC).", "r²SCAN+rVV10 single point of a slab in our DFT code, 3 runs (60 to 130 atoms): 23 to 123 s each on 16 vCPUs (AMD EPYC)."]}